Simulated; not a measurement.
{"formula": "BaSrGeO4", "space_group": "P2_12_12_1", "property": "phonon spectrum", "method": {"name": "harmonic phonons by finite displacements in r²SCAN", "program": "The DFT code for the forces and phonopy 4.13 for the interpolation, with our own scripts for the force constants and sums", "known_error": "In our tests of r²SCAN on insulators without moments, the highest optical frequency at Γ, without any longitudinal shift, was typically 1.3% from the measured one (91 crystals) and the entropy at 298 K 1.2% (62), with nine in ten within about 6 and 4%, but one soft polar mode was 30% too low."}, "notes": ["The force constants are from frozen waves at 8 distinct wavevectors, on a superlattice that is at least 11 Å across.", "The LO–TO splitting is from Born charges and ε∞ found by perturbation theory with r²SCAN.", "The optical frequencies at Γ are without the shift of the longitudinal modes.", "The sums over the modes are given whether or not the crystal survives to each temperature, and leave out anharmonicity and thermal expansion.", "An instability between the calculated wavevectors could be missed, as could a weak one to a uniform strain.", "The Debye temperature is that of a Debye spectrum with the same mean frequency, and can lie far from the usual one, which rests on the sound waves.", "The dispersion's lines are in the reciprocal axes of the conventional cell, and run from Γ up to the wave that doubles the primitive cell. A point with * is interpolated, which is least sure for the lowest branches, and can make a real mode imaginary. At ζ = 0 the longitudinal modes have their shift for that direction.", "Wavevectors q are in the reciprocal axes of the conventional cell.", "The remaining notes are on the crystal's structure and ground state.", "The gap in r²SCAN is typically 20 to 30% too narrow, by our tests."], "structure": {"cell": {"a": 5.917, "b": 7.406, "c": 10.024}, "sites": [["Ba", "4a", 0.0153, 0.0851, 0.419], ["Sr", "4a", 0.018, 0.2475, 0.7995], ["Ge", "4a", 0.0163, 0.5301, 0.4166], ["O", "4a", 0.0049, 0.4154, 0.5713], ["O", "4a", 0.0954, 0.7538, 0.4447], ["O", "4a", 0.2385, 0.4377, 0.3217], ["O", "4a", 0.2376, 0.9879, 0.169]], "relaxed_in": "r²SCAN", "starting_structure": "a guess, made by putting other elements into another crystal's structure, and relaxing or resizing it with learned potentials"}, "values": {"has_imaginary_modes": false, "highest_frequency_cm-1": 813, "optical_frequencies_at_gamma_cm-1": [54, 54, 68, 69, 71, 76, 77, 85, 88, 89, 92, 93, 95, 105, 106, 112, 113, 116, 118, 122, 123, 129, 132, 135, 140, 141, 145, 148, 155, 158, 159, 165, 166, 171, 178, 179, 180, 183, 192, 193, 194, 195, 199, 203, 205, 271, 273, 296, 298, 304, 320, 326, 326, 329, 336, 337, 348, 356, 363, 383, 384, 390, 398, 403, 406, 691, 696, 707, 707, 709, 710, 715, 724, 745, 746, 756, 766, 768, 773, 779, 781], "highest_longitudinal_frequency_at_gamma_cm-1": 813, "frequencies_at_zone_boundary_cm-1": {"q = (0, 0, 1/2)": [42, 42, 44, 44, 67, 67, 76, 76, 78, 78, 84, 84, 94, 94, 103, 103, 107, 107, 115, 115, 118, 118, 129, 129, 133, 133, 137, 137, 143, 143, 147, 147, 152, 152, 158, 158, 174, 174, 183, 183, 187, 187, 192, 192, 204, 204, 223, 223, 271, 271, 301, 301, 312, 312, 325, 325, 334, 334, 351, 351, 370, 370, 388, 388, 392, 392, 419, 419, 699, 699, 706, 706, 708, 708, 730, 730, 750, 750, 770, 770, 773, 773, 780, 780], "q = (0, 1/2, 0)": [48, 48, 56, 56, 69, 69, 77, 77, 82, 82, 88, 88, 95, 95, 98, 98, 105, 105, 108, 108, 116, 116, 124, 124, 138, 138, 151, 151, 153, 153, 156, 156, 161, 161, 165, 165, 172, 172, 179, 179, 189, 189, 198, 198, 202, 202, 209, 209, 282, 282, 284, 284, 308, 308, 329, 329, 340, 340, 351, 351, 356, 356, 382, 382, 398, 398, 416, 416, 695, 695, 708, 708, 709, 709, 727, 727, 756, 756, 764, 764, 772, 772, 800, 800], "q = (1/2, 0, 0)": [54, 54, 63, 63, 70, 70, 73, 73, 81, 81, 86, 86, 103, 103, 107, 107, 112, 112, 116, 116, 126, 126, 133, 133, 135, 135, 143, 143, 154, 154, 165, 165, 166, 166, 176, 176, 179, 179, 183, 183, 191, 191, 196, 196, 197, 197, 199, 199, 282, 282, 294, 294, 311, 311, 330, 330, 343, 343, 347, 347, 371, 371, 389, 389, 400, 400, 406, 406, 694, 694, 704, 704, 727, 727, 737, 737, 742, 742, 758, 758, 771, 771, 790, 790], "q = (1/2, 0, 1/2)": [56, 56, 66, 66, 67, 67, 72, 72, 76, 76, 90, 90, 91, 91, 97, 97, 108, 108, 122, 122, 124, 124, 131, 131, 137, 137, 149, 149, 152, 152, 168, 168, 170, 170, 176, 176, 179, 179, 184, 184, 190, 190, 192, 192, 198, 198, 206, 206, 283, 283, 290, 290, 319, 319, 322, 322, 342, 342, 346, 346, 373, 373, 389, 389, 403, 403, 404, 404, 693, 693, 703, 703, 727, 727, 739, 739, 740, 740, 758, 758, 772, 772, 789, 789], "q = (0, 1/2, 1/2)": [60, 60, 66, 66, 67, 67, 71, 71, 85, 85, 94, 94, 101, 101, 102, 102, 108, 108, 114, 114, 115, 115, 130, 130, 140, 140, 142, 142, 148, 148, 156, 156, 162, 162, 163, 163, 168, 168, 176, 176, 191, 191, 194, 194, 203, 203, 205, 205, 284, 284, 286, 286, 310, 310, 330, 330, 334, 334, 353, 353, 353, 353, 379, 379, 408, 408, 409, 409, 701, 701, 705, 705, 709, 709, 725, 725, 760, 760, 761, 761, 771, 771, 797, 797], "q = (1/2, 1/2, 1/2)": [67, 67, 67, 67, 78, 78, 78, 78, 92, 92, 92, 92, 102, 102, 102, 102, 116, 116, 116, 116, 133, 133, 133, 133, 149, 149, 149, 149, 158, 158, 158, 158, 169, 169, 169, 169, 180, 180, 180, 180, 190, 190, 190, 190, 205, 205, 205, 205, 298, 298, 298, 298, 311, 311, 311, 311, 345, 345, 345, 345, 369, 369, 369, 369, 407, 407, 407, 407, 697, 697, 697, 697, 734, 734, 734, 734, 753, 753, 753, 753, 782, 782, 782, 782], "q = (1/2, 1/2, 0)": [69, 69, 72, 72, 76, 76, 78, 78, 95, 95, 96, 96, 102, 102, 110, 110, 120, 120, 122, 122, 130, 130, 131, 131, 144, 144, 147, 147, 154, 154, 157, 157, 166, 166, 175, 175, 179, 179, 180, 180, 189, 189, 192, 192, 201, 201, 205, 205, 298, 298, 298, 298, 312, 312, 313, 313, 339, 339, 352, 352, 358, 358, 378, 378, 401, 401, 412, 412, 695, 695, 700, 700, 733, 733, 738, 738, 748, 748, 754, 754, 779, 779, 786, 786]}, "dispersion_cm-1": {"(ζ, 0, 0)": {"ζ = 0": [0, 0, 0, 54, 54, 67, 69, 74, 76, 77, 85, 88, 89, 92, 93, 105, 106, 112, 113, 114, 116, 118, 122, 126, 129, 132, 135, 140, 141, 145, 151, 155, 159, 159, 165, 171, 175, 178, 180, 183, 190, 192, 193, 195, 198, 203, 205, 231, 271, 273, 296, 298, 304, 320, 326, 329, 332, 336, 348, 356, 363, 378, 384, 390, 392, 398, 403, 420, 691, 696, 707, 709, 710, 715, 724, 744, 745, 746, 766, 766, 768, 779, 781, 789], "ζ = 1/4*": [33, 40, 55, 63, 68, 70, 73, 75, 75, 77, 83, 85, 87, 99, 101, 106, 110, 114, 116, 117, 125, 126, 126, 129, 131, 140, 141, 142, 151, 153, 155, 157, 158, 164, 164, 169, 172, 177, 181, 183, 184, 189, 194, 200, 201, 201, 206, 219, 274, 283, 290, 303, 304, 316, 328, 329, 335, 339, 352, 353, 362, 377, 388, 390, 396, 398, 402, 415, 692, 696, 706, 706, 718, 718, 730, 742, 743, 746, 760, 763, 769, 774, 787, 789], "ζ = 1/2": [54, 54, 63, 63, 70, 70, 73, 73, 81, 81, 86, 86, 103, 103, 107, 107, 112, 112, 116, 116, 126, 126, 133, 133, 135, 135, 143, 143, 154, 154, 165, 165, 166, 166, 176, 176, 179, 179, 183, 183, 191, 191, 196, 196, 197, 197, 199, 199, 282, 282, 294, 294, 311, 311, 330, 330, 343, 343, 347, 347, 371, 371, 389, 389, 400, 400, 406, 406, 694, 694, 704, 704, 727, 727, 737, 737, 742, 742, 758, 758, 771, 771, 790, 790]}, "(0, ζ, 0)": {"ζ = 0": [0, 0, 0, 54, 55, 67, 69, 71, 76, 77, 85, 88, 89, 92, 93, 95, 105, 106, 112, 113, 116, 118, 122, 123, 129, 133, 135, 140, 142, 145, 148, 155, 158, 165, 166, 171, 178, 179, 180, 182, 188, 192, 194, 195, 199, 203, 205, 233, 271, 273, 296, 298, 304, 320, 326, 328, 329, 337, 348, 356, 363, 381, 383, 390, 391, 398, 406, 422, 691, 696, 707, 709, 710, 711, 715, 745, 745, 746, 756, 768, 773, 777, 781, 813], "ζ = 1/4*": [27, 30, 54, 54, 62, 73, 73, 76, 78, 79, 84, 85, 87, 97, 101, 101, 103, 103, 105, 110, 112, 112, 124, 126, 136, 140, 142, 143, 147, 150, 151, 156, 158, 160, 169, 169, 172, 175, 179, 182, 187, 193, 195, 195, 198, 205, 207, 223, 275, 276, 289, 296, 309, 312, 320, 332, 336, 342, 349, 354, 355, 371, 383, 383, 395, 402, 405, 422, 692, 697, 707, 708, 709, 710, 719, 735, 750, 754, 759, 767, 772, 774, 788, 810], "ζ = 1/2": [48, 48, 56, 56, 69, 69, 77, 77, 82, 82, 88, 88, 95, 95, 98, 98, 105, 105, 108, 108, 116, 116, 124, 124, 138, 138, 151, 151, 153, 153, 156, 156, 161, 161, 165, 165, 172, 172, 179, 179, 189, 189, 198, 198, 202, 202, 209, 209, 282, 282, 284, 284, 308, 308, 329, 329, 340, 340, 351, 351, 356, 356, 382, 382, 398, 398, 416, 416, 695, 695, 708, 708, 709, 709, 727, 727, 756, 756, 764, 764, 772, 772, 800, 800]}, "(0, 0, ζ)": {"ζ = 0": [0, 0, 0, 54, 54, 68, 69, 71, 76, 77, 85, 88, 92, 92, 93, 95, 106, 112, 113, 116, 118, 122, 122, 123, 130, 132, 135, 140, 141, 147, 148, 156, 158, 159, 166, 170, 171, 179, 180, 183, 190, 193, 194, 195, 199, 203, 203, 237, 271, 273, 296, 298, 304, 326, 326, 329, 329, 336, 337, 356, 363, 383, 384, 389, 390, 403, 406, 422, 691, 705, 707, 707, 709, 710, 724, 733, 745, 756, 766, 768, 773, 775, 779, 781], "ζ = 1/4*": [22, 24, 42, 58, 59, 63, 65, 71, 78, 81, 85, 89, 92, 93, 96, 100, 108, 112, 114, 114, 118, 122, 123, 126, 132, 133, 135, 138, 140, 145, 147, 152, 154, 157, 161, 165, 173, 176, 179, 187, 187, 189, 192, 194, 203, 204, 209, 234, 271, 272, 298, 300, 306, 320, 326, 326, 332, 335, 342, 359, 361, 379, 386, 389, 390, 397, 413, 421, 693, 705, 706, 707, 708, 709, 726, 732, 746, 754, 768, 768, 772, 775, 780, 781], "ζ = 1/2": [42, 42, 44, 44, 67, 67, 76, 76, 78, 78, 84, 84, 94, 94, 103, 103, 107, 107, 115, 115, 118, 118, 129, 129, 133, 133, 137, 137, 143, 143, 147, 147, 152, 152, 158, 158, 174, 174, 183, 183, 187, 187, 192, 192, 204, 204, 223, 223, 271, 271, 301, 301, 312, 312, 325, 325, 334, 334, 351, 351, 370, 370, 388, 388, 392, 392, 419, 419, 699, 699, 706, 706, 708, 708, 730, 730, 750, 750, 770, 770, 773, 773, 780, 780]}}, "density_of_states": {"bin_width_cm-1": 50, "percent_of_modes": [1, 15, 18, 19, 4, 4, 9, 7, 4, 0, 0, 0, 0, 2, 8, 8, 0]}, "mean_frequency_cm-1": 299, "mean_frequency_by_element_cm-1": {"Ba": 96, "Sr": 139, "Ge": 302, "O": 389}, "debye_temperature_of_the_mean_frequency_K": 574, "widest_gap_cm-1": 268, "branch_groups": [{"branches": 48, "range_cm-1": [0, 237], "kinetic_energy_percent": {"O": 36, "Ba": 25, "Sr": 25, "Ge": 14}}, {"branches": 20, "range_cm-1": [271, 423], "kinetic_energy_percent": {"O": 84, "Ge": 15}}, {"branches": 16, "range_cm-1": [691, 813], "kinetic_energy_percent": {"O": 86, "Ge": 13}}], "zero_point_energy_meV_per_atom": 55.7, "vibrational_free_energy_meV_per_atom": {"50 K": 55, "100 K": 52, "200 K": 38, "298 K": 15, "600 K": -93, "1000 K": -292}, "vibrational_entropy_J_per_K_mol_atoms": {"50 K": 2.6, "100 K": 8.5, "200 K": 18.6, "298 K": 26.1, "600 K": 41.5, "1000 K": 53.8}, "isochoric_heat_capacity_J_per_K_mol_atoms": {"50 K": 5.5, "100 K": 11.6, "200 K": 17.4, "298 K": 20.3, "600 K": 23.4, "1000 K": 24.3}, "isochoric_specific_heat_at_298_K_J_per_g_K": 0.392, "mean_on_site_force_constant_N_per_m": {"Ba": 95, "Sr": 113, "Ge": 602, "O": 198}, "rms_displacement_along_one_axis_at_298_K_Å": {"Ba": 0.094, "Sr": 0.083, "Ge": 0.071, "O": 0.113}, "rms_displacement_along_one_axis_at_0_K_Å": {"Ba": 0.039, "Sr": 0.04, "Ge": 0.036, "O": 0.066}, "rms_displacement_by_axis_at_298_K_Å": {"Ba": {"a": 0.098, "b": 0.086, "c": 0.097}, "Sr": {"a": 0.084, "b": 0.084, "c": 0.081}, "Ge": {"a": 0.071, "b": 0.071, "c": 0.07}, "O": {"a": 0.113, "b": 0.109, "c": 0.116}}}, "ground_state": {"method": "r²SCAN", "program": "dft", "energy_above_hull_meV_per_atom": 0, "magnetic_order": "none"}, "notes_on_the_results": {"notes": ["The zone's boundary is listed only where a wave doubles the cell. The softest mode there has 44% of its kinetic energy on Ba, 20% on Ge, 20% on Sr and 17% on O, and moves the atoms mostly along b."]}, "run_times": {"this_property": ["r²SCAN single point (28 atoms, 32 k-points): 30 s on 4 vCPUs (Intel Xeon).", "r²SCAN single point, 189 runs: from 9 s (28 atoms, 32 k-points) to 31 s (56 atoms, 16 k-points) on 16 vCPUs, summing to 67 min.", "r²SCAN DFPT permittivity and Born charges with their ground state (28 atoms, 24 k-points, further k-points of its own for the field's response): 25 s on 16 vCPUs (AMD EPYC).", "phonopy, phonon spectrum and thermal properties from given force constants (28 atoms): 5 s on 4 vCPUs (AMD EPYC).", "phonopy, phonon density of states from given force constants (28 atoms): 2 s on 4 vCPUs (AMD EPYC).", "phonopy, phonon dispersion from given force constants (28 atoms): 2 s on 4 vCPUs (AMD EPYC).", "Together these used 18 vCPU-hours."]}}